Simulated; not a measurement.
{"series": "The 180° wall on (11-20), the armchair inversion boundary, in bulk CuBr that is strained across its polar axis", "what_changes": "the biaxial strain", "about": "These values are gathered from the members' own records, and the series may have further members that aren't given here. A pair of members is compared in the methods that have both. The methods disagree on it if two put it in opposite orders, each by more than any stated margin, and it's otherwise too close to tell if one is within that margin. Signs are counted likewise. A percentage is null where the mean size is within the margin. Agreement between methods doesn't show that they're right.", "quantities": [{"quantity": "the wall's energy, in mJ/m²", "methods_and_checks": ["Plane-wave PAW DFT at 0 K in the DFT code. r²SCAN+rVV10, r²SCAN and PBEsol each have their own structures, and the LDA and HSE06 are single points on the first's, scaled to their own lattices. No directly measured wall energy was found to check these against."], "members": [{"member": "−3%", "note": "The values are those of the plain join, though the search found a lower structure in at least one functional.", "r²SCAN+rVV10": -1.9, "r²SCAN": 5.9, "PBEsol": -3.3, "LDA": 1.7, "HSE06": 73.0}, {"member": "0%", "note": "The values are those of the plain join, though the search found a lower structure in at least one functional.", "r²SCAN+rVV10": 10.7, "r²SCAN": 15.3, "PBEsol": 9.0, "LDA": 16.9, "HSE06": 73.6}, {"member": "+3%", "r²SCAN+rVV10": 17.4, "r²SCAN": 20.7, "PBEsol": 15.0, "LDA": 25.0, "HSE06": 73.4}], "agreement": {"margin": 2.0, "all methods": {"on_each_member's_sign": {"agree": 2, "disagree": 1}, "on_each_pair's_order": {"agree": 0, "disagree": 0, "too_close_to_tell": 3}}, "r²SCAN against r²SCAN+rVV10": {"on_each_member's_sign": {"agree": 2, "disagree": 0, "too_close_to_tell": 1}, "on_each_pair's_order": {"agree": 3, "disagree": 0}, "mean_difference": 5.23, "mean_absolute_difference_as_percent_of_the_mean_size": 52.3, "mean_absolute_difference_in_changes_between_members_as_percent_of_their_mean_size": 23.3}, "PBEsol against r²SCAN+rVV10": {"on_each_member's_sign": {"agree": 2, "disagree": 0, "too_close_to_tell": 1}, "on_each_pair's_order": {"agree": 3, "disagree": 0}, "mean_difference": -1.83, "mean_absolute_difference_as_percent_of_the_mean_size": 18.3, "mean_absolute_difference_in_changes_between_members_as_percent_of_their_mean_size": 5.2}, "LDA against r²SCAN+rVV10": {"on_each_member's_sign": {"agree": 2, "disagree": 0, "too_close_to_tell": 1}, "on_each_pair's_order": {"agree": 3, "disagree": 0}, "mean_difference": 5.8, "mean_absolute_difference_as_percent_of_the_mean_size": 58.0, "mean_absolute_difference_in_changes_between_members_as_percent_of_their_mean_size": 20.7}, "HSE06 against r²SCAN+rVV10": {"on_each_member's_sign": {"agree": 2, "disagree": 0, "too_close_to_tell": 1}, "on_each_pair's_order": {"agree": 0, "disagree": 0, "too_close_to_tell": 3}, "mean_difference": 64.6, "mean_absolute_difference_as_percent_of_the_mean_size": 646.0, "mean_absolute_difference_in_changes_between_members_as_percent_of_their_mean_size": 97.9}}}, {"quantity": "the barrier to one step of the whole wall, in mJ/m²", "methods_and_checks": ["Plane-wave PAW DFT at 0 K in the DFT code. r²SCAN+rVV10, r²SCAN and PBEsol each have their own structures, and the LDA and HSE06 are single points on the first's, scaled to their own lattices. These barriers are for a periodic cell, and none has been checked against a measurement. In AlN eight defects' effects on one changed by 100% of their mean size, on average, in a cell of twice the area."], "members": [{"member": "−3%", "note": "The values are those of the plain join, though the search found a lower structure in at least one functional. In r²SCAN+rVV10: The band passes a form that lies at least 36 meV below both its ends (21% of its height), which the values leave out. In r²SCAN: The band passes a form that lies at least 23 meV below both its ends (13% of its height), which the values leave out. In PBEsol: The band passes a form that lies at least 52 meV below both its ends (26% of its height), which the values leave out. A barrier is its band's top over that join, and the images can step over a well. ", "r²SCAN+rVV10": 45.6, "r²SCAN": 52.1, "PBEsol": 51.0, "LDA": 64.1, "HSE06": 65.9}, {"member": "0%", "note": "The values are those of the plain join, though the search found a lower structure in at least one functional. A barrier is its band's top over that join, and the images can step over a well. ", "r²SCAN+rVV10": 48.0, "r²SCAN": 50.4, "PBEsol": 56.4, "LDA": 70.4, "HSE06": 56.1}, {"member": "+3%", "r²SCAN+rVV10": 46.2, "r²SCAN": 42.3, "PBEsol": 52.1, "LDA": 63.2, "HSE06": 23.0}], "agreement": {"margin": 2.0, "all methods": {"on_each_member's_sign": {"agree": 3, "disagree": 0}, "on_each_pair's_order": {"agree": 0, "disagree": 1, "too_close_to_tell": 2}}, "r²SCAN against r²SCAN+rVV10": {"on_each_member's_sign": {"agree": 3, "disagree": 0}, "on_each_pair's_order": {"agree": 0, "disagree": 0, "too_close_to_tell": 3}, "mean_difference": 1.67, "mean_absolute_difference_as_percent_of_the_mean_size": 9.2, "mean_absolute_difference_in_changes_between_members_as_percent_of_their_mean_size": null}, "PBEsol against r²SCAN+rVV10": {"on_each_member's_sign": {"agree": 3, "disagree": 0}, "on_each_pair's_order": {"agree": 1, "disagree": 0, "too_close_to_tell": 2}, "mean_difference": 6.57, "mean_absolute_difference_as_percent_of_the_mean_size": 14.1, "mean_absolute_difference_in_changes_between_members_as_percent_of_their_mean_size": null}, "LDA against r²SCAN+rVV10": {"on_each_member's_sign": {"agree": 3, "disagree": 0}, "on_each_pair's_order": {"agree": 1, "disagree": 0, "too_close_to_tell": 2}, "mean_difference": 19.3, "mean_absolute_difference_as_percent_of_the_mean_size": 41.4, "mean_absolute_difference_in_changes_between_members_as_percent_of_their_mean_size": null}, "HSE06 against r²SCAN+rVV10": {"on_each_member's_sign": {"agree": 3, "disagree": 0}, "on_each_pair's_order": {"agree": 0, "disagree": 1, "too_close_to_tell": 2}, "mean_difference": 1.73, "mean_absolute_difference_as_percent_of_the_mean_size": 36.9, "mean_absolute_difference_in_changes_between_members_as_percent_of_their_mean_size": null}}}]}